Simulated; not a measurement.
{"formula": "Y3Ir2Ge4", "space_group": "C2/m", "property": "plasma frequency and Fermi velocity", "method": {"name": "r²SCAN", "program": "The DFT code and BoltzTraP2 26.3.1", "known_error": "In our tests on 28 metals, its plasma frequencies missed the measured ones by 13% in the median and were mostly too high, most of all in the magnets Fe and FeSn, at 1.7 and 2.6 times the measured."}, "notes": ["BoltzTraP2 interpolated the bands from 853 irreducible k-points. The sums over the Fermi surface are at 300 K, without spin–orbit coupling. The plasma frequency is Drude's, unscreened. All electrons are taken to have one mean free path λ, which isn't calculated. Correlations that make electrons heavier are left out."], "values": {"plasma_frequency_eV": 2.72, "rms_fermi_velocity_1e5_m_per_s": 3.54, "resistivity_times_mean_free_path_1e-16_ohm_m2": 26.1, "lowest_plasma_frequency_eV": 2.12, "highest_plasma_frequency_eV": 3.05, "resistivity_times_mean_free_path_along_best_axis_1e-16_ohm_m2": 21.9, "resistivity_times_mean_free_path_along_worst_axis_1e-16_ohm_m2": 38.8}, "structure": {"cell": {"a": 10.796, "b": 4.275, "c": 8.161, "beta": 109.05}, "sites": [["Y", "2a", 0, 0, 0], ["Y", "4i", 0.3763, 0, 0.3019], ["Ir", "4i", 0.3119, 0, 0.6332], ["Ge", "4i", 0.089, 0, 0.3983], ["Ge", "4i", 0.2906, 0, 0.9252]], "relaxed_in": "r²SCAN", "starting_structure": "a guess, made by putting other elements into a known structure and scaling its cell"}, "ground_state": {"method": "r²SCAN", "program": "dft", "energy_above_hull_meV_per_atom": 45, "magnetic_order": "none"}, "notes_on_the_results": {"notes": ["The plasma frequency is 3.05 eV along b, 2.89 at 7° from [10−1] and 2.12 at 23° from the normal to the ab plane, with a root mean square of 2.72. On their own k-mesh, these sums have 0.45 states per eV and atom at the Fermi level.", "The resistivity times λ is 21.9 × 10⁻¹⁶ Ω m² along b, 22.9 at 10° from [10−1] and 38.8 at 20° from the normal to the ab plane, with a harmonic mean of 26.1."]}, "run_times": {"this_property": ["r²SCAN single point with band energies, 5 runs (9 atoms, 288 k-points): from 9 s (bands at 134 k-points) to 21 s (bands at 853 k-points) on 16 vCPUs (AMD EPYC), summing to 79 s.", "BoltzTraP2, band interpolation and Boltzmann transport, 3 runs (9 atoms, 5 bands): from 3 s (134 irreducible k-points) to 5 s (853 irreducible k-points) on 4 vCPUs (AMD EPYC), summing to 11 s.", "Together these used 22 vCPU-minutes."]}}